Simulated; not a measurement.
{"formula": "V6Ga2P", "space_group": "P-62m", "property": "Bader charges", "method": {"name": "r²SCAN, with Bader's analysis of the density", "program": "our DFT code", "known_error": "In our tests on over 100 crystals, our DFT code's and VASP's mean charges of an element differed by 0.01 e in the median, and by about 0.3 e at most, in perchlorates, where our DFT code's match a calculation with all the electrons."}, "notes": ["Sites are numbered by element in the order of the structure's list, and are given only where an element's atoms differ by 0.05 e or more.", "A Bader charge is not an oxidation state: in a salt it's usually smaller, and in an alloy it also counts how the atoms share the space.", "Our own script averages the atoms' charges, and gives any maximum of the density on a bond between two like atoms of a non-metal or metalloid to those atoms.", "Electrons between the atoms, as in an electride, count as an atom's unless the density has a maximum there.", "The remaining notes are on the crystal's structure and ground state.", "r²SCAN can give a metal moments that are too large, or that the real one lacks, and can choose the wrong order."], "caution": "The crystal's structure or ground state is in some doubt; see the notes after the results.", "values": {"mean_charges_e": {"V": 0.68, "Ga": -1.08, "P": -1.9}, "charges_of_unlike_sites_e": {"V1": 0.64, "V2": 0.71}, "mean_basin_volumes_Å3": {"V": 11.9, "Ga": 18.3, "P": 16.4}}, "structure": {"cell": {"a": 6.772, "c": 3.128}, "sites": [["V", "3f", 0.2543, 0, 0], ["V", "3g", 0.6324, 0, 0.5], ["Ga", "2c", "1/3", "2/3", 0], ["P", "1b", 0, 0, 0.5]], "relaxed_in": "r²SCAN", "starting_structure": "a guess, made by putting other elements into another crystal's structure, and relaxing or resizing it with learned potentials"}, "ground_state": {"method": "r²SCAN", "program": "our DFT code", "energy_above_hull_meV_per_atom": 15, "magnetic_order": "antiferromagnetic"}, "notes_on_the_results": {"notes": ["The remaining notes are on the crystal's structure and ground state.", "In its magnetic order, a distortion strains the crystal by up to 0.3% and shifts atoms by up to 0.02 Å, which is averaged out in the structure that is given."]}, "run_times": {"this_property": ["Our DFT code, r²SCAN single point with Bader charges (18 atoms, 512 k-points, spin-polarised): 2.9 min on 16 vCPUs (AMD EPYC)."]}}